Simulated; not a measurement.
{"series": "Guests on sites of P at the coherent twin boundary on (1 1 1) in zinc-blende BP", "what_changes": "the guest", "about": "These values are gathered from the members' own records, and the series may have further members that aren't given here. A pair of members is compared in the methods that have both. The methods disagree on it if two put it in opposite orders, each by more than any stated margin, and it's otherwise too close to tell if one is within that margin. Signs are counted likewise. A percentage is null where the mean size is within the margin. Agreement between methods doesn't show that they're right.", "quantities": [{"quantity": "the segregation energy on the site nearest the fault's middle, in eV", "methods_and_checks": [{"for": ["a vacancy of P, at a charge of +1", "S on a site of P, at a charge of +1", "Se on a site of P, at a charge of +1", "Te on a site of P, at a charge of +1"], "about": "Each energy is against a site far from the fault, and is negative where the fault binds the guest. The fault is polar: in r²SCAN an electron's potential energy steps by −0.045 eV across it, as the height rises towards the cation face. So a positive guest lies 0.045 eV higher anywhere above the fault, until free carriers screen the step. Its energies are shifted to count from the crystal on the other side, with the repeated cell's own field taken out. Every method takes r²SCAN's step, so they agree more than they otherwise would. r²SCAN relaxed a member in VASP 6.6.1, with plane waves and PAW, and any other functional is a single point on that structure, scaled to its own volume but for HSE06, which had one k-point and adds r²SCAN's change from that to its mesh. No segregation energy has been checked against a measurement. Any checks and tests that are quoted were made in another program, our DFT code, on like cells. On 33 cases in semiconductors, the two programs' segregation energies differed on average by 0.005 eV (2%) in r²SCAN and 0.004 (2%) in HSE06, and at most by 0.04 of 1.5 eV."}, {"for": ["C on a site of P, at a charge of −1", "Si on a site of P, at a charge of −1", "Ge on a site of P, at a charge of −1", "Sn on a site of P, at a charge of −1"], "about": "Each energy is against a site far from the fault, and is negative where the fault binds the guest. The fault is polar: in r²SCAN an electron's potential energy steps by −0.045 eV across it, as the height rises towards the cation face. So a negative guest lies 0.045 eV higher anywhere below the fault, until free carriers screen the step. Its energies are shifted to count from the crystal on the other side, with the repeated cell's own field taken out. Every method takes r²SCAN's step, so they agree more than they otherwise would. r²SCAN relaxed a member in VASP 6.6.1, with plane waves and PAW, and any other functional is a single point on that structure, scaled to its own volume but for HSE06, which had one k-point and adds r²SCAN's change from that to its mesh. No segregation energy has been checked against a measurement. Any checks and tests that are quoted were made in another program, our DFT code, on like cells. On 33 cases in semiconductors, the two programs' segregation energies differed on average by 0.005 eV (2%) in r²SCAN and 0.004 (2%) in HSE06, and at most by 0.04 of 1.5 eV."}, {"for": ["N on a site of P, neutral", "As on a site of P, neutral", "Sb on a site of P, neutral", "Bi on a site of P, neutral"], "about": "Each energy is against a site far from the fault, and is negative where the fault binds the guest. r²SCAN relaxed a member in VASP 6.6.1, with plane waves and PAW, and any other functional is a single point on that structure, scaled to its own volume but for HSE06, which had one k-point and adds r²SCAN's change from that to its mesh. No segregation energy has been checked against a measurement. Any checks and tests that are quoted were made in another program, our DFT code, on like cells. On 33 cases in semiconductors, the two programs' segregation energies differed on average by 0.005 eV (2%) in r²SCAN and 0.004 (2%) in HSE06, and at most by 0.04 of 1.5 eV."}], "members": [{"member": "a vacancy of P, at a charge of +1", "r2SCAN": 0.147, "HSE06": 0.144, "PBEsol": 0.165}, {"member": "C on a site of P, at a charge of −1", "r2SCAN": 0.08, "HSE06": 0.072, "PBEsol": 0.07}, {"member": "N on a site of P, neutral", "r2SCAN": 0.1, "HSE06": 0.092, "PBEsol": 0.094}, {"member": "Si on a site of P, at a charge of −1", "r2SCAN": -0.051, "HSE06": -0.052, "PBEsol": -0.057}, {"member": "S on a site of P, at a charge of +1", "r2SCAN": 0.05, "HSE06": 0.056, "PBEsol": 0.06}, {"member": "Ge on a site of P, at a charge of −1", "r2SCAN": -0.084, "HSE06": -0.085, "PBEsol": -0.088}, {"member": "As on a site of P, neutral", "r2SCAN": -0.048, "HSE06": -0.045, "PBEsol": -0.046}, {"member": "Se on a site of P, at a charge of +1", "r2SCAN": 0.003, "HSE06": 0.012, "PBEsol": 0.013}, {"member": "Sn on a site of P, at a charge of −1", "r2SCAN": -0.164, "HSE06": -0.159, "PBEsol": -0.163}, {"member": "Sb on a site of P, neutral", "r2SCAN": -0.127, "HSE06": -0.12, "PBEsol": -0.121}, {"member": "Te on a site of P, at a charge of +1", "r2SCAN": -0.062, "HSE06": -0.052, "PBEsol": -0.05}, {"member": "Bi on a site of P, neutral", "r2SCAN": -0.174, "HSE06": -0.163, "PBEsol": -0.164}], "agreement": {"margin": 0.01, "all methods": {"on_each_member's_sign": {"agree": 11, "disagree": 0, "too_close_to_tell": 1}, "on_each_pair's_order": {"agree": 61, "disagree": 0, "too_close_to_tell": 5}}, "HSE06 against r2SCAN": {"on_each_member's_sign": {"agree": 11, "disagree": 0, "too_close_to_tell": 1}, "on_each_pair's_order": {"agree": 62, "disagree": 0, "too_close_to_tell": 4}, "mean_difference": 0.0025, "mean_absolute_difference_as_percent_of_the_mean_size": 6.6, "mean_absolute_difference_in_changes_between_members_as_percent_of_their_mean_size": 6.3}, "PBEsol against r2SCAN": {"on_each_member's_sign": {"agree": 11, "disagree": 0, "too_close_to_tell": 1}, "on_each_pair's_order": {"agree": 61, "disagree": 0, "too_close_to_tell": 5}, "mean_difference": 0.00358, "mean_absolute_difference_as_percent_of_the_mean_size": 8.7, "mean_absolute_difference_in_changes_between_members_as_percent_of_their_mean_size": 8.3}}}, {"quantity": "the segregation energy on the next site, 1.6 Å from the fault's middle, in eV", "methods_and_checks": [{"for": ["a vacancy of P, at a charge of +1", "S on a site of P, at a charge of +1", "Se on a site of P, at a charge of +1", "Te on a site of P, at a charge of +1"], "about": "Each energy is against a site far from the fault, and is negative where the fault binds the guest. The fault is polar: in r²SCAN an electron's potential energy steps by −0.045 eV across it, as the height rises towards the cation face. So a positive guest lies 0.045 eV higher anywhere above the fault, until free carriers screen the step. Its energies are shifted to count from the crystal on the other side, with the repeated cell's own field taken out. Every method takes r²SCAN's step, so they agree more than they otherwise would. r²SCAN relaxed a member in VASP 6.6.1, with plane waves and PAW, and any other functional is a single point on that structure, scaled to its own volume but for HSE06, which had one k-point and adds r²SCAN's change from that to its mesh. No segregation energy has been checked against a measurement. Any checks and tests that are quoted were made in another program, our DFT code, on like cells. On 33 cases in semiconductors, the two programs' segregation energies differed on average by 0.005 eV (2%) in r²SCAN and 0.004 (2%) in HSE06, and at most by 0.04 of 1.5 eV."}, {"for": ["C on a site of P, at a charge of −1", "Si on a site of P, at a charge of −1", "Ge on a site of P, at a charge of −1", "Sn on a site of P, at a charge of −1"], "about": "Each energy is against a site far from the fault, and is negative where the fault binds the guest. The fault is polar: in r²SCAN an electron's potential energy steps by −0.045 eV across it, as the height rises towards the cation face. So a negative guest lies 0.045 eV higher anywhere below the fault, until free carriers screen the step. Its energies are shifted to count from the crystal on the other side, with the repeated cell's own field taken out. Every method takes r²SCAN's step, so they agree more than they otherwise would. r²SCAN relaxed a member in VASP 6.6.1, with plane waves and PAW, and any other functional is a single point on that structure, scaled to its own volume but for HSE06, which had one k-point and adds r²SCAN's change from that to its mesh. No segregation energy has been checked against a measurement. Any checks and tests that are quoted were made in another program, our DFT code, on like cells. On 33 cases in semiconductors, the two programs' segregation energies differed on average by 0.005 eV (2%) in r²SCAN and 0.004 (2%) in HSE06, and at most by 0.04 of 1.5 eV."}, {"for": ["N on a site of P, neutral", "As on a site of P, neutral", "Sb on a site of P, neutral", "Bi on a site of P, neutral"], "about": "Each energy is against a site far from the fault, and is negative where the fault binds the guest. r²SCAN relaxed a member in VASP 6.6.1, with plane waves and PAW, and any other functional is a single point on that structure, scaled to its own volume but for HSE06, which had one k-point and adds r²SCAN's change from that to its mesh. No segregation energy has been checked against a measurement. Any checks and tests that are quoted were made in another program, our DFT code, on like cells. On 33 cases in semiconductors, the two programs' segregation energies differed on average by 0.005 eV (2%) in r²SCAN and 0.004 (2%) in HSE06, and at most by 0.04 of 1.5 eV."}], "members": [{"member": "a vacancy of P, at a charge of +1", "r2SCAN": 0.083, "HSE06": 0.084, "PBEsol": 0.097}, {"member": "C on a site of P, at a charge of −1", "r2SCAN": 0.045, "HSE06": 0.042, "PBEsol": 0.042}, {"member": "N on a site of P, neutral", "r2SCAN": 0.018, "HSE06": 0.015, "PBEsol": 0.016}, {"member": "Si on a site of P, at a charge of −1", "r2SCAN": 0.016, "HSE06": 0.017, "PBEsol": 0.015}, {"member": "S on a site of P, at a charge of +1", "r2SCAN": 0.019, "HSE06": 0.019, "PBEsol": 0.017}, {"member": "Ge on a site of P, at a charge of −1", "r2SCAN": 0.016, "HSE06": 0.016, "PBEsol": 0.016}, {"member": "As on a site of P, neutral", "r2SCAN": -0.002, "HSE06": -0.002, "PBEsol": -0.001}, {"member": "Se on a site of P, at a charge of +1", "r2SCAN": 0.018, "HSE06": 0.018, "PBEsol": 0.017}, {"member": "Sn on a site of P, at a charge of −1", "r2SCAN": -0.032, "HSE06": -0.026, "PBEsol": -0.025}, {"member": "Sb on a site of P, neutral", "r2SCAN": -0.034, "HSE06": -0.03, "PBEsol": -0.029}, {"member": "Te on a site of P, at a charge of +1", "r2SCAN": -0.008, "HSE06": -0.007, "PBEsol": -0.006}, {"member": "Bi on a site of P, neutral", "r2SCAN": -0.035, "HSE06": -0.029, "PBEsol": -0.029}], "agreement": {"margin": 0.01, "all methods": {"on_each_member's_sign": {"agree": 10, "disagree": 0, "too_close_to_tell": 2}, "on_each_pair's_order": {"agree": 52, "disagree": 0, "too_close_to_tell": 14}}, "HSE06 against r2SCAN": {"on_each_member's_sign": {"agree": 10, "disagree": 0, "too_close_to_tell": 2}, "on_each_pair's_order": {"agree": 52, "disagree": 0, "too_close_to_tell": 14}, "mean_difference": 0.00108, "mean_absolute_difference_as_percent_of_the_mean_size": 7.7, "mean_absolute_difference_in_changes_between_members_as_percent_of_their_mean_size": 8.5}, "PBEsol against r2SCAN": {"on_each_member's_sign": {"agree": 10, "disagree": 0, "too_close_to_tell": 2}, "on_each_pair's_order": {"agree": 52, "disagree": 0, "too_close_to_tell": 14}, "mean_difference": 0.00217, "mean_absolute_difference_as_percent_of_the_mean_size": 13.5, "mean_absolute_difference_in_changes_between_members_as_percent_of_their_mean_size": 14.2}}}]}